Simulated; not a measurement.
{"series": "Thermal ALD on tetragonal WSi₂(112) with Si3H8", "what_changes": "the metal's precursor", "about": "These values are gathered from the members' own records, and the series may have further members that aren't given here. A pair of members is compared in the methods that have both. The methods disagree on it if two put it in opposite orders, each by more than any stated margin, and it's otherwise too close to tell if one is within that margin. Signs are counted likewise. A percentage is null where the mean size is within the margin. Agreement between methods doesn't show that they're right.", "quantities": [{"quantity": "the lowest temperature at which the film grows, limited or not, in K", "methods_and_checks": ["Our own mean-field simulations of thermal ALD on one face of the film, every 25 °C from 50 to 650 °C, with rate constants from plane-wave DFT: rev-vdW-DF2's structures and vibrations, and each functional's single points. Doses are 10 Pa of the precursor for 2 s and 100 Pa of each co-reactant for 10 s. optB88-vdW is close kin to rev-vdW-DF2, and RPBE has no dispersion, which can give a molecule a false barrier to landing. The model has only the film's own surface and buries free carbon only where a quantity says so, so it can miss the decomposition that ends a real window. It assumes that by-products never return, so that an uphill cycle can run, that a dose of Si or B limits itself, and that just one layer of a compound film can react in a cycle, and mixes freely. It also assumes that H and a co-reactant's own species don't crowd the precursor's, though in DFT's layers they do. Many windows rest on that, so a note gives rev-vdW-DF2's value with shared crowding where it differs. Each cycle has its own list of steps, whose choice can change a carbon-bearing precursor's growth hundreds of times, and decide whether there is any. A full layer can jam, since a step's products need their whole size in it, which can give a false lack of growth. Growth can be very sensitive to those sizes: making one residue 7% smaller cut one cycle's a hundredfold, and giving fragments that differ only in H their own sizes, in place of one, moved some onsets by over 200 K, in several functionals alike. Growth counts as the film's where it's near its composition, the precursor doesn't go on depositing with its residues, and no one foreign solid stays favoured, with over one atom a nm² of its foreign elements on the face, through all the doses (in unlimited growth, the precursor's) of the last cycle, or of most of the last ones where they swing. One usually is after some dose, so a real film may be impure. Growth doesn't count as self-limited where a longer dose of the precursor, or of a co-reactant with Al or Zn, was found to raise the deposit steeply, to several layers. All four functionals put every checked deposition from a halide, a carbonyl or RuO4 too far uphill, by about half of its enthalpy's mean size, so a lack of growth, or etching, may be false even where they agree. This model missed our pass mark against published processes (70% of each outcome right, and temperatures within 50 K, better than guessing their median and 75% in order). So did an earlier version, whose cases guided its changes. It ran at its own doses, on flat faces, and is fitted to no case, but wasn't built blind to any. Growth counted, self-limited or not, at any temperature that the paper tried, unless one foreign solid stayed favoured. The figures are rev-vdW-DF2's. Its new cases are too few for a pass. Of 6 processes that grew the metal, it grew it in 3, but all of those are just old cases with one more dose. In 6 that grew an oxide or a nitride, it grew no metal, but nothing else either. For 7 precursors, its temperatures of decomposition were a mean 219 K from the published ones (42% of the absolute temperature; +162 K with its sign), or 120 K (23%; +40 K) if their carbon can become graphite, against 85 K for guessing their median. Many of the published ones are only upper bounds, and one is disputed. On the old cases, which are no test of the changes, it grew the metal in 19 of the 24 that did (RPBE in 4, and rev-vdW-DF2 in 2 if every adsorbate crowds every other), and wrongly in 3 of the 11 that didn't. It was off by 78 K (16%; +58 K) in 18 lowest reported temperatures of growth, against 47 K for guessing, and by 267 K (50%; +255 K) in 8 of decomposition, or 126 K (24%; +37 K) with graphite, against 86 K. Temperatures outside 50 to 650 °C count as those ends, and without graphite 9 of the 15 precursors didn't decompose below 650 °C. Most of the processes that grew the metal burn the ligands of Ru, Rh or Ir, and none confirms the model's growth from a chloride, or of a silicide or an aluminide. The model also missed our pass mark on published processes for Co, Cu, Ni, Pt, W and four nitrides, with no silicide or aluminide among them. They were listed beforehand, but the model was then changed after runs on closely related cycles, and a few weren't calculated. In rev-vdW-DF2 it grew the metal in 13 of 15 that did (7 if every adsorbate crowds every other, and 4 in RPBE), though two of those were only a Cu precursor's own decomposition. The count stayed at 13 until more of nitrogen's steps were added, which made it 14, but that came after these results had been seen, so the gain is no test. It grew the metal in just 2 of 12 more that had been set aside as poorer tests. It grew a conducting nitride in 2 of 10 that did, and only from 450 °C. Of 28 that gave an oxide, another nitride or nothing, it wrongly grew the conductor in 11 (4 with that crowding), and nothing in 14. With O₂ or O₃ as the only co-reactant, all 12 processes of Co, Cu, Ni and W really gave oxides, but it gave the metal in 7. It was off by a mean 122 K (23% of the absolute temperature; +89 K with its sign) in 11 lowest reported temperatures of growth, most of all on the nitrides, against 79 K for guessing their median. In 11 temperatures of decomposition, many only bounds and none on Cu or Ni, it was off by 264 K (51%; +264 K), or 135 K (26%; +84 K) with graphite, against 66 K. Those figures count as 650 °C the 2 that didn't grow below that, and the 7 that didn't decompose (1 with graphite)."], "members": [{"member": "W((CH3)3CN)2(N(CH3)2)2", "note": "None up to 923 K in rev-vdW-DF2, r²SCAN+rVV10, optB88-vdW and RPBE. Any metal from the precursor by itself grows at this compound face's rates, though it would soon cover the face, so such growth may be false. The precursor's carbon has no sink in the model's main runs, so any that stays shuts the face, and limits the growth by assumption. A lack of deposition by the precursor alone, or a window's upper end, is therefore no sign that it's stable. In the other limit, if its carbon can also become graphite with no barrier, which may be too easy, the precursor alone first goes on depositing at 600 °C in rev-vdW-DF2. Only bare C atoms and chains become graphite, so any other fragments can jam the face, and delay that by over 100 K. Near or below the simulated amounts of N* and Si*, DFT's layers rebuild the face or react, so their saturation is unsure, and a real face may go on reacting."}, {"member": "W(C6H6)2", "note": "None up to 923 K in rev-vdW-DF2, r²SCAN+rVV10, optB88-vdW and RPBE. The precursor's carbon has no sink in the model's main runs, so any that stays shuts the face, and limits the growth by assumption. A lack of deposition by the precursor alone, or a window's upper end, is therefore no sign that it's stable. In the other limit, if its carbon can also become graphite with no barrier, which may be too easy, the precursor alone first goes on depositing at 650 °C in rev-vdW-DF2. Only bare C atoms and chains become graphite, so any other fragments can jam the face, and delay that by over 100 K. Near or below the simulated amounts of Si*, DFT's layers rebuild the face or react, so their saturation is unsure, and a real face may go on reacting."}, {"member": "W(CH3)6", "note": "None up to 923 K in rev-vdW-DF2, r²SCAN+rVV10, optB88-vdW and RPBE. The cycles already deposit from 548 K in rev-vdW-DF2 (solid C), 523 K in r²SCAN+rVV10 (solid C) and 573 K in optB88-vdW (solid C), and only the favouring of that solid keeps this from counting. How much of it would form wasn't calculated. Any metal from the precursor by itself grows at this compound face's rates, though it would soon cover the face, so such growth may be false. The precursor's carbon has no sink in the model's main runs, so any that stays shuts the face, and limits the growth by assumption. A lack of deposition by the precursor alone, or a window's upper end, is therefore no sign that it's stable. In the other limit, if its carbon can also become graphite with no barrier, which may be too easy, the precursor alone first goes on depositing at 275 °C in rev-vdW-DF2. Only bare C atoms and chains become graphite, so any other fragments can jam the face, and delay that by over 100 K. Near or below the simulated amounts of CHC* and Si*, DFT's layers rebuild the face or react, so their saturation is unsure, and a real face may go on reacting."}, {"member": "W(CO)6", "note": "None up to 923 K in RPBE. With shared crowding, none. The cycles already deposit from 523 K in rev-vdW-DF2 (solid SiC), 548 K in r²SCAN+rVV10 (solid SiC) and 498 K in optB88-vdW (solid SiC), and only the favouring of that solid keeps this from counting. How much of it would form wasn't calculated. Any metal from the precursor by itself grows at this compound face's rates, though it would soon cover the face, so such growth may be false. The precursor's carbon has no sink in the model's main runs, so any that stays shuts the face, and limits the growth by assumption. A lack of deposition by the precursor alone, or a window's upper end, is therefore no sign that it's stable. In the other limit, if its carbon can also become graphite with no barrier, which may be too easy, the precursor alone first goes on depositing at 250 °C in rev-vdW-DF2. Only bare C atoms and chains become graphite, so any other fragments can jam the face, and delay that by over 100 K. Near or below the simulated amounts of Si*, DFT's layers rebuild the face or react, so their saturation is unsure, and a real face may go on reacting.", "rev-vdW-DF2": 673.0, "r²SCAN+rVV10": 873.0, "optB88-vdW": 698.0}, {"member": "WBr5", "note": "None up to 923 K in RPBE. With shared crowding, 923 K. Any metal from the precursor by itself grows at this compound face's rates, though it would soon cover the face, so such growth may be false. WBr4 (which is assumed to be as volatile as WCl4) leaves as fast as its vapour pressure in the model allows at 150 °C in rev-vdW-DF2; 200 to 225 °C in optB88-vdW. That rate is an upper bound, and the pressure can be several powers of ten off, so any etching, onset or end of growth there is unsure. At 225 °C in rev-vdW-DF2 the face grows under a layer of WBr3*, whose volatility is assumed and whose size is rough, so that growth may be false. Whether the film grows up to 400 °C in rev-vdW-DF2 is reversed if a metal atom can join or leave the film with one halogen, as at a kink. In rev-vdW-DF2 at 275 to 400 °C a dose converts or removes nearly all of the main solid in the one layer within reach, so with a deeper reach it might go on. Near or below the simulated amounts of Br* and Si*, DFT's layers rebuild the face or react, so their saturation is unsure, and a real face may go on reacting.", "rev-vdW-DF2": 498.0, "r²SCAN+rVV10": 623.0, "optB88-vdW": 523.0}, {"member": "WCl5", "note": "None up to 923 K in RPBE. With shared crowding, none. At 350 °C rev-vdW-DF2 favours solid WCl3 after WCl5, by 0.12 eV an atom. The model keeps such atoms on top, for another dose to remove, so a real film may be less pure, or that solid. That rate is an upper bound, and the pressure can be several powers of ten off, so any etching, onset or end of growth there is unsure. Up to 400 °C the film is etched as WCl4 in only some functionals (350 to 400 °C in RPBE), so that may be their error. In rev-vdW-DF2 at 250 to 400 °C a dose converts or removes nearly all of the main solid in the one layer within reach, so with a deeper reach it might go on. Near or below the simulated amounts of Cl* and Si*, DFT's layers rebuild the face or react, so their saturation is unsure, and a real face may go on reacting.", "rev-vdW-DF2": 548.0, "r²SCAN+rVV10": 673.0, "optB88-vdW": 523.0}, {"member": "WCl6", "note": "None up to 923 K in r²SCAN+rVV10 and RPBE. With shared crowding, none. At 350 °C rev-vdW-DF2 favours solid WCl3 after WCl6, by 0.12 eV an atom. The model keeps such atoms on top, for another dose to remove, so a real film may be less pure, or that solid. Up to 400 °C the film is etched as WCl5 in only some functionals (325 °C in RPBE), so that may be their error. Up to 400 °C the film is etched as WCl4 in only some functionals (350 to 400 °C in RPBE), so that may be their error. Whether the film grows up to 400 °C in rev-vdW-DF2 is reversed if a metal atom can join or leave the film with one halogen, as at a kink. In rev-vdW-DF2 at 250 to 400 °C a dose converts or removes nearly all of the main solid in the one layer within reach, so with a deeper reach it might go on. Near or below the simulated amounts of Cl* and Si*, DFT's layers rebuild the face or react, so their saturation is unsure, and a real face may go on reacting.", "rev-vdW-DF2": 573.0, "optB88-vdW": 548.0}, {"member": "WF6", "note": "None up to 923 K in RPBE. With shared crowding, 648 K. In rev-vdW-DF2 at 325 to 400 °C a dose converts or removes nearly all of the main solid in the one layer within reach, so with a deeper reach it might go on. Near or below the simulated amounts of F* and Si*, DFT's layers rebuild the face or react, so their saturation is unsure, and a real face may go on reacting.", "rev-vdW-DF2": 548.0, "r²SCAN+rVV10": 623.0, "optB88-vdW": 573.0}, {"member": "WO2Cl2", "note": "None up to 923 K in rev-vdW-DF2, r²SCAN+rVV10, optB88-vdW and RPBE. The cycles already deposit from 848 K in rev-vdW-DF2 (solid SiO2) and 848 K in optB88-vdW (solid SiO2), and only the favouring of that solid keeps this from counting. How much of it would form wasn't calculated. SiO leaves as fast as its vapour pressure in the model allows at 550 to 650 °C in rev-vdW-DF2; 550 to 650 °C in optB88-vdW; 425 °C in RPBE. That rate is an upper bound, and the pressure can be several powers of ten off, so any etching, onset or end of growth there is unsure. In rev-vdW-DF2 WO2Cl2's dose is over 10,000 times its vapour pressure at 50 °C, so it would probably just condense there. The model doesn't let it, so any growth there may be false. Near or below the simulated amounts of O*, DFT's layers rebuild the face or react, so their saturation is unsure, and a real face may go on reacting."}, {"member": "WOCl4", "note": "None up to 923 K in rev-vdW-DF2, r²SCAN+rVV10, optB88-vdW and RPBE. The cycles already deposit from 848 K in rev-vdW-DF2 (solid SiO2) and 848 K in optB88-vdW (solid SiO2), and only the favouring of that solid keeps this from counting. How much of it would form wasn't calculated. SiO or WOCl3 leaves as fast as its vapour pressure in the model allows at 550 to 625 °C in rev-vdW-DF2; 150 and 550 to 650 °C in optB88-vdW. That rate is an upper bound, and the pressure can be several powers of ten off, so any etching, onset or end of growth there is unsure. Near or below the simulated amounts of O* and Si*, DFT's layers rebuild the face or react, so their saturation is unsure, and a real face may go on reacting."}, {"member": "WOF4", "note": "None up to 923 K in r²SCAN+rVV10 and RPBE. With shared crowding, none. The cycles already deposit from 848 K in rev-vdW-DF2 (solid SiO2) and 848 K in optB88-vdW (solid SiO2), and only the favouring of that solid keeps this from counting. How much of it would form wasn't calculated. SiO leaves as fast as its vapour pressure in the model allows at 550 to 600 °C in rev-vdW-DF2; 550 to 650 °C in optB88-vdW. That rate is an upper bound, and the pressure can be several powers of ten off, so any etching, onset or end of growth there is unsure. Near or below the simulated amounts of F* and O*, DFT's layers rebuild the face or react, so their saturation is unsure, and a real face may go on reacting.", "rev-vdW-DF2": 898.0, "optB88-vdW": 923.0}], "agreement": {"margin": 25.0, "all methods": {"on_each_member's_sign": {"agree": 6, "disagree": 0}, "on_each_pair's_order": {"agree": 9, "disagree": 1, "too_close_to_tell": 5}}, "optB88-vdW against rev-vdW-DF2": {"on_each_member's_sign": {"agree": 6, "disagree": 0}, "on_each_pair's_order": {"agree": 10, "disagree": 0, "too_close_to_tell": 5}, "mean_difference": 8.33, "mean_absolute_difference_as_percent_of_the_mean_size": 4.0, "mean_absolute_difference_in_changes_between_members_as_percent_of_their_mean_size": 16.7}, "r²SCAN+rVV10 against rev-vdW-DF2": {"on_each_member's_sign": {"agree": 4, "disagree": 0}, "on_each_pair's_order": {"agree": 4, "disagree": 0, "too_close_to_tell": 2}, "mean_difference": 131.0, "mean_absolute_difference_as_percent_of_the_mean_size": 23.2, "mean_absolute_difference_in_changes_between_members_as_percent_of_their_mean_size": 71.4}}}, {"quantity": "the lowest temperature at which the precursor by itself goes on depositing its metal, or a carbide, nitride, oxide or phosphide of it, in K", "methods_and_checks": ["Our own mean-field simulations of thermal ALD on one face of the film, every 25 °C from 50 to 650 °C, with rate constants from plane-wave DFT: rev-vdW-DF2's structures and vibrations, and each functional's single points. Doses are 10 Pa of the precursor for 2 s and 100 Pa of each co-reactant for 10 s. optB88-vdW is close kin to rev-vdW-DF2, and RPBE has no dispersion, which can give a molecule a false barrier to landing. The model has only the film's own surface and buries free carbon only where a quantity says so, so it can miss the decomposition that ends a real window. It assumes that by-products never return, so that an uphill cycle can run, that a dose of Si or B limits itself, and that just one layer of a compound film can react in a cycle, and mixes freely. It also assumes that H and a co-reactant's own species don't crowd the precursor's, though in DFT's layers they do. Many windows rest on that, so a note gives rev-vdW-DF2's value with shared crowding where it differs. Each cycle has its own list of steps, whose choice can change a carbon-bearing precursor's growth hundreds of times, and decide whether there is any. A full layer can jam, since a step's products need their whole size in it, which can give a false lack of growth. Growth can be very sensitive to those sizes: making one residue 7% smaller cut one cycle's a hundredfold, and giving fragments that differ only in H their own sizes, in place of one, moved some onsets by over 200 K, in several functionals alike. Growth counts as the film's where it's near its composition, the precursor doesn't go on depositing with its residues, and no one foreign solid stays favoured, with over one atom a nm² of its foreign elements on the face, through all the doses (in unlimited growth, the precursor's) of the last cycle, or of most of the last ones where they swing. One usually is after some dose, so a real film may be impure. Growth doesn't count as self-limited where a longer dose of the precursor, or of a co-reactant with Al or Zn, was found to raise the deposit steeply, to several layers. All four functionals put every checked deposition from a halide, a carbonyl or RuO4 too far uphill, by about half of its enthalpy's mean size, so a lack of growth, or etching, may be false even where they agree. This model missed our pass mark against published processes (70% of each outcome right, and temperatures within 50 K, better than guessing their median and 75% in order). So did an earlier version, whose cases guided its changes. It ran at its own doses, on flat faces, and is fitted to no case, but wasn't built blind to any. Growth counted, self-limited or not, at any temperature that the paper tried, unless one foreign solid stayed favoured. The figures are rev-vdW-DF2's. Its new cases are too few for a pass. Of 6 processes that grew the metal, it grew it in 3, but all of those are just old cases with one more dose. In 6 that grew an oxide or a nitride, it grew no metal, but nothing else either. For 7 precursors, its temperatures of decomposition were a mean 219 K from the published ones (42% of the absolute temperature; +162 K with its sign), or 120 K (23%; +40 K) if their carbon can become graphite, against 85 K for guessing their median. Many of the published ones are only upper bounds, and one is disputed. On the old cases, which are no test of the changes, it grew the metal in 19 of the 24 that did (RPBE in 4, and rev-vdW-DF2 in 2 if every adsorbate crowds every other), and wrongly in 3 of the 11 that didn't. It was off by 78 K (16%; +58 K) in 18 lowest reported temperatures of growth, against 47 K for guessing, and by 267 K (50%; +255 K) in 8 of decomposition, or 126 K (24%; +37 K) with graphite, against 86 K. Temperatures outside 50 to 650 °C count as those ends, and without graphite 9 of the 15 precursors didn't decompose below 650 °C. Most of the processes that grew the metal burn the ligands of Ru, Rh or Ir, and none confirms the model's growth from a chloride, or of a silicide or an aluminide. The model also missed our pass mark on published processes for Co, Cu, Ni, Pt, W and four nitrides, with no silicide or aluminide among them. They were listed beforehand, but the model was then changed after runs on closely related cycles, and a few weren't calculated. In rev-vdW-DF2 it grew the metal in 13 of 15 that did (7 if every adsorbate crowds every other, and 4 in RPBE), though two of those were only a Cu precursor's own decomposition. The count stayed at 13 until more of nitrogen's steps were added, which made it 14, but that came after these results had been seen, so the gain is no test. It grew the metal in just 2 of 12 more that had been set aside as poorer tests. It grew a conducting nitride in 2 of 10 that did, and only from 450 °C. Of 28 that gave an oxide, another nitride or nothing, it wrongly grew the conductor in 11 (4 with that crowding), and nothing in 14. With O₂ or O₃ as the only co-reactant, all 12 processes of Co, Cu, Ni and W really gave oxides, but it gave the metal in 7. It was off by a mean 122 K (23% of the absolute temperature; +89 K with its sign) in 11 lowest reported temperatures of growth, most of all on the nitrides, against 79 K for guessing their median. In 11 temperatures of decomposition, many only bounds and none on Cu or Ni, it was off by 264 K (51%; +264 K), or 135 K (26%; +84 K) with graphite, against 66 K. Those figures count as 650 °C the 2 that didn't grow below that, and the 7 that didn't decompose (1 with graphite)."], "members": [{"member": "W((CH3)3CN)2(N(CH3)2)2", "note": "No temperature can be given in RPBE. Any metal from the precursor by itself grows at this compound face's rates, though it would soon cover the face, so such growth may be false. The precursor's carbon has no sink in the model's main runs, so any that stays shuts the face, and limits the growth by assumption. A lack of deposition by the precursor alone, or a window's upper end, is therefore no sign that it's stable. In the other limit, if its carbon can also become graphite with no barrier, which may be too easy, the precursor alone first goes on depositing at 600 °C in rev-vdW-DF2. Only bare C atoms and chains become graphite, so any other fragments can jam the face, and delay that by over 100 K. Near or below the simulated amounts of N*, DFT's layers rebuild the face or react, so their saturation is unsure, and a real face may go on reacting.", "rev-vdW-DF2": 873.0, "r²SCAN+rVV10": 873.0, "optB88-vdW": 873.0}, {"member": "W(C6H6)2", "note": "No temperature can be given in rev-vdW-DF2, r²SCAN+rVV10, optB88-vdW and RPBE. The precursor's carbon has no sink in the model's main runs, so any that stays shuts the face, and limits the growth by assumption. A lack of deposition by the precursor alone, or a window's upper end, is therefore no sign that it's stable. In the other limit, if its carbon can also become graphite with no barrier, which may be too easy, the precursor alone first goes on depositing at 650 °C in rev-vdW-DF2. Only bare C atoms and chains become graphite, so any other fragments can jam the face, and delay that by over 100 K."}, {"member": "W(CH3)6", "note": "No temperature can be given in RPBE. With shared crowding, 573 K. Any metal from the precursor by itself grows at this compound face's rates, though it would soon cover the face, so such growth may be false. The precursor's carbon has no sink in the model's main runs, so any that stays shuts the face, and limits the growth by assumption. A lack of deposition by the precursor alone, or a window's upper end, is therefore no sign that it's stable. In the other limit, if its carbon can also become graphite with no barrier, which may be too easy, the precursor alone first goes on depositing at 275 °C in rev-vdW-DF2. Only bare C atoms and chains become graphite, so any other fragments can jam the face, and delay that by over 100 K. Near or below the simulated amounts of CHC*, DFT's layers rebuild the face or react, so their saturation is unsure, and a real face may go on reacting.", "rev-vdW-DF2": 548.0, "r²SCAN+rVV10": 523.0, "optB88-vdW": 573.0}, {"member": "W(CO)6", "note": "No temperature can be given in RPBE. Any metal from the precursor by itself grows at this compound face's rates, though it would soon cover the face, so such growth may be false. The precursor's carbon has no sink in the model's main runs, so any that stays shuts the face, and limits the growth by assumption. A lack of deposition by the precursor alone, or a window's upper end, is therefore no sign that it's stable. In the other limit, if its carbon can also become graphite with no barrier, which may be too easy, the precursor alone first goes on depositing at 250 °C in rev-vdW-DF2. Only bare C atoms and chains become graphite, so any other fragments can jam the face, and delay that by over 100 K.", "rev-vdW-DF2": 523.0, "r²SCAN+rVV10": 573.0, "optB88-vdW": 523.0}, {"member": "WBr5", "note": "None up to 923 K in r²SCAN+rVV10 and optB88-vdW. Any metal from the precursor by itself grows at this compound face's rates, though it would soon cover the face, so such growth may be false. WBr4 (which is assumed to be as volatile as WCl4) leaves as fast as its vapour pressure in the model allows at 150 °C in rev-vdW-DF2; 200 °C in optB88-vdW. That rate is an upper bound, and the pressure can be several powers of ten off, so any etching, onset or end of growth there is unsure. Near or below the simulated amounts of Br*, DFT's layers rebuild the face or react, so their saturation is unsure, and a real face may go on reacting.", "rev-vdW-DF2": 923.0, "RPBE": 623.0}, {"member": "WCl5", "note": "None up to 923 K in rev-vdW-DF2, r²SCAN+rVV10, optB88-vdW and RPBE. That rate is an upper bound, and the pressure can be several powers of ten off, so any etching, onset or end of growth there is unsure. Near or below the simulated amounts of Cl*, DFT's layers rebuild the face or react, so their saturation is unsure, and a real face may go on reacting."}, {"member": "WCl6", "note": "None up to 923 K in rev-vdW-DF2, r²SCAN+rVV10, optB88-vdW and RPBE. Near or below the simulated amounts of Cl*, DFT's layers rebuild the face or react, so their saturation is unsure, and a real face may go on reacting."}, {"member": "WF6", "note": "None up to 923 K in rev-vdW-DF2, r²SCAN+rVV10, optB88-vdW and RPBE. Near or below the simulated amounts of F*, DFT's layers rebuild the face or react, so their saturation is unsure, and a real face may go on reacting."}, {"member": "WO2Cl2", "note": "None up to 923 K in rev-vdW-DF2, r²SCAN+rVV10, optB88-vdW and RPBE. SiO leaves as fast as its vapour pressure in the model allows at 550 °C in rev-vdW-DF2; 425 °C in RPBE. That rate is an upper bound, and the pressure can be several powers of ten off, so any etching, onset or end of growth there is unsure. In rev-vdW-DF2 WO2Cl2's dose is over 10,000 times its vapour pressure at 50 °C, so it would probably just condense there. The model doesn't let it, so any growth there may be false. Near or below the simulated amounts of O*, DFT's layers rebuild the face or react, so their saturation is unsure, and a real face may go on reacting."}, {"member": "WOCl4", "note": "None up to 923 K in rev-vdW-DF2, r²SCAN+rVV10, optB88-vdW and RPBE. WOCl3 leaves as fast as its vapour pressure in the model allows at 150 °C in optB88-vdW. That rate is an upper bound, and the pressure can be several powers of ten off, so any etching, onset or end of growth there is unsure. Near or below the simulated amounts of O*, DFT's layers rebuild the face or react, so their saturation is unsure, and a real face may go on reacting."}, {"member": "WOF4", "note": "None up to 923 K in rev-vdW-DF2, r²SCAN+rVV10, optB88-vdW and RPBE. Near or below the simulated amounts of F* and O*, DFT's layers rebuild the face or react, so their saturation is unsure, and a real face may go on reacting."}], "agreement": {"margin": 25.0, "all methods but RPBE": {"on_each_member's_sign": {"agree": 3, "disagree": 0}, "on_each_pair's_order": {"agree": 2, "disagree": 1}}, "all methods": {"on_each_member's_sign": {"agree": 4, "disagree": 0}, "on_each_pair's_order": {"agree": 2, "disagree": 1}}, "r²SCAN+rVV10 against rev-vdW-DF2": {"on_each_member's_sign": {"agree": 3, "disagree": 0}, "on_each_pair's_order": {"agree": 2, "disagree": 0, "too_close_to_tell": 1}, "mean_difference": 8.33, "mean_absolute_difference_as_percent_of_the_mean_size": 3.9, "mean_absolute_difference_in_changes_between_members_as_percent_of_their_mean_size": 21.4}, "optB88-vdW against rev-vdW-DF2": {"on_each_member's_sign": {"agree": 3, "disagree": 0}, "on_each_pair's_order": {"agree": 2, "disagree": 0, "too_close_to_tell": 1}, "mean_difference": 8.33, "mean_absolute_difference_as_percent_of_the_mean_size": 1.3, "mean_absolute_difference_in_changes_between_members_as_percent_of_their_mean_size": 7.1}}}, {"quantity": "the lowest temperature at which one dose of the precursor by itself leaves a C atom a nm² in broken ligands, in K", "methods_and_checks": ["Our own mean-field simulations of thermal ALD on one face of the film, every 25 °C from 50 to 650 °C, with rate constants from plane-wave DFT: rev-vdW-DF2's structures and vibrations, and each functional's single points. Doses are 10 Pa of the precursor for 2 s and 100 Pa of each co-reactant for 10 s. optB88-vdW is close kin to rev-vdW-DF2, and RPBE has no dispersion, which can give a molecule a false barrier to landing. The model has only the film's own surface and buries free carbon only where a quantity says so, so it can miss the decomposition that ends a real window. It assumes that by-products never return, so that an uphill cycle can run, that a dose of Si or B limits itself, and that just one layer of a compound film can react in a cycle, and mixes freely. It also assumes that H and a co-reactant's own species don't crowd the precursor's, though in DFT's layers they do. Many windows rest on that, so a note gives rev-vdW-DF2's value with shared crowding where it differs. Each cycle has its own list of steps, whose choice can change a carbon-bearing precursor's growth hundreds of times, and decide whether there is any. A full layer can jam, since a step's products need their whole size in it, which can give a false lack of growth. Growth can be very sensitive to those sizes: making one residue 7% smaller cut one cycle's a hundredfold, and giving fragments that differ only in H their own sizes, in place of one, moved some onsets by over 200 K, in several functionals alike. Growth counts as the film's where it's near its composition, the precursor doesn't go on depositing with its residues, and no one foreign solid stays favoured, with over one atom a nm² of its foreign elements on the face, through all the doses (in unlimited growth, the precursor's) of the last cycle, or of most of the last ones where they swing. One usually is after some dose, so a real film may be impure. Growth doesn't count as self-limited where a longer dose of the precursor, or of a co-reactant with Al or Zn, was found to raise the deposit steeply, to several layers. All four functionals put every checked deposition from a halide, a carbonyl or RuO4 too far uphill, by about half of its enthalpy's mean size, so a lack of growth, or etching, may be false even where they agree. This model missed our pass mark against published processes (70% of each outcome right, and temperatures within 50 K, better than guessing their median and 75% in order). So did an earlier version, whose cases guided its changes. It ran at its own doses, on flat faces, and is fitted to no case, but wasn't built blind to any. Growth counted, self-limited or not, at any temperature that the paper tried, unless one foreign solid stayed favoured. The figures are rev-vdW-DF2's. Its new cases are too few for a pass. Of 6 processes that grew the metal, it grew it in 3, but all of those are just old cases with one more dose. In 6 that grew an oxide or a nitride, it grew no metal, but nothing else either. For 7 precursors, its temperatures of decomposition were a mean 219 K from the published ones (42% of the absolute temperature; +162 K with its sign), or 120 K (23%; +40 K) if their carbon can become graphite, against 85 K for guessing their median. Many of the published ones are only upper bounds, and one is disputed. On the old cases, which are no test of the changes, it grew the metal in 19 of the 24 that did (RPBE in 4, and rev-vdW-DF2 in 2 if every adsorbate crowds every other), and wrongly in 3 of the 11 that didn't. It was off by 78 K (16%; +58 K) in 18 lowest reported temperatures of growth, against 47 K for guessing, and by 267 K (50%; +255 K) in 8 of decomposition, or 126 K (24%; +37 K) with graphite, against 86 K. Temperatures outside 50 to 650 °C count as those ends, and without graphite 9 of the 15 precursors didn't decompose below 650 °C. Most of the processes that grew the metal burn the ligands of Ru, Rh or Ir, and none confirms the model's growth from a chloride, or of a silicide or an aluminide. The model also missed our pass mark on published processes for Co, Cu, Ni, Pt, W and four nitrides, with no silicide or aluminide among them. They were listed beforehand, but the model was then changed after runs on closely related cycles, and a few weren't calculated. In rev-vdW-DF2 it grew the metal in 13 of 15 that did (7 if every adsorbate crowds every other, and 4 in RPBE), though two of those were only a Cu precursor's own decomposition. The count stayed at 13 until more of nitrogen's steps were added, which made it 14, but that came after these results had been seen, so the gain is no test. It grew the metal in just 2 of 12 more that had been set aside as poorer tests. It grew a conducting nitride in 2 of 10 that did, and only from 450 °C. Of 28 that gave an oxide, another nitride or nothing, it wrongly grew the conductor in 11 (4 with that crowding), and nothing in 14. With O₂ or O₃ as the only co-reactant, all 12 processes of Co, Cu, Ni and W really gave oxides, but it gave the metal in 7. It was off by a mean 122 K (23% of the absolute temperature; +89 K with its sign) in 11 lowest reported temperatures of growth, most of all on the nitrides, against 79 K for guessing their median. In 11 temperatures of decomposition, many only bounds and none on Cu or Ni, it was off by 264 K (51%; +264 K), or 135 K (26%; +84 K) with graphite, against 66 K. Those figures count as 650 °C the 2 that didn't grow below that, and the 7 that didn't decompose (1 with graphite)."], "members": [{"member": "W((CH3)3CN)2(N(CH3)2)2", "note": "None up to 923 K in RPBE. Perhaps lower in optB88-vdW. With shared crowding, 473 K. Any metal from the precursor by itself grows at this compound face's rates, though it would soon cover the face, so such growth may be false. The precursor's carbon has no sink in the model's main runs, so any that stays shuts the face, and limits the growth by assumption. A lack of deposition by the precursor alone, or a window's upper end, is therefore no sign that it's stable. In the other limit, if its carbon can also become graphite with no barrier, which may be too easy, the precursor alone first goes on depositing at 600 °C in rev-vdW-DF2. Only bare C atoms and chains become graphite, so any other fragments can jam the face, and delay that by over 100 K. Near or below the simulated amounts of N*, DFT's layers rebuild the face or react, so their saturation is unsure, and a real face may go on reacting.", "rev-vdW-DF2": 498.0, "r²SCAN+rVV10": 423.0, "optB88-vdW": 323.0}, {"member": "W(C6H6)2", "note": "None up to 923 K in RPBE. Perhaps lower in rev-vdW-DF2, r²SCAN+rVV10 and optB88-vdW. The precursor's carbon has no sink in the model's main runs, so any that stays shuts the face, and limits the growth by assumption. A lack of deposition by the precursor alone, or a window's upper end, is therefore no sign that it's stable. In the other limit, if its carbon can also become graphite with no barrier, which may be too easy, the precursor alone first goes on depositing at 650 °C in rev-vdW-DF2. Only bare C atoms and chains become graphite, so any other fragments can jam the face, and delay that by over 100 K.", "rev-vdW-DF2": 323.0, "r²SCAN+rVV10": 323.0, "optB88-vdW": 323.0}, {"member": "W(CH3)6", "note": "None up to 923 K in RPBE. With shared crowding, 673 K. Any metal from the precursor by itself grows at this compound face's rates, though it would soon cover the face, so such growth may be false. The precursor's carbon has no sink in the model's main runs, so any that stays shuts the face, and limits the growth by assumption. A lack of deposition by the precursor alone, or a window's upper end, is therefore no sign that it's stable. In the other limit, if its carbon can also become graphite with no barrier, which may be too easy, the precursor alone first goes on depositing at 275 °C in rev-vdW-DF2. Only bare C atoms and chains become graphite, so any other fragments can jam the face, and delay that by over 100 K. Near or below the simulated amounts of CHC*, DFT's layers rebuild the face or react, so their saturation is unsure, and a real face may go on reacting.", "rev-vdW-DF2": 473.0, "r²SCAN+rVV10": 473.0, "optB88-vdW": 498.0}, {"member": "W(CO)6", "note": "None up to 923 K in rev-vdW-DF2, r²SCAN+rVV10, optB88-vdW and RPBE. Any metal from the precursor by itself grows at this compound face's rates, though it would soon cover the face, so such growth may be false. The precursor's carbon has no sink in the model's main runs, so any that stays shuts the face, and limits the growth by assumption. A lack of deposition by the precursor alone, or a window's upper end, is therefore no sign that it's stable. In the other limit, if its carbon can also become graphite with no barrier, which may be too easy, the precursor alone first goes on depositing at 250 °C in rev-vdW-DF2. Only bare C atoms and chains become graphite, so any other fragments can jam the face, and delay that by over 100 K."}], "agreement": {"margin": 25.0, "all methods": {"on_each_member's_sign": {"agree": 3, "disagree": 0}, "on_each_pair's_order": {"agree": 1, "disagree": 0, "too_close_to_tell": 2}}, "r²SCAN+rVV10 against rev-vdW-DF2": {"on_each_member's_sign": {"agree": 3, "disagree": 0}, "on_each_pair's_order": {"agree": 2, "disagree": 0, "too_close_to_tell": 1}, "mean_difference": -25.0, "mean_absolute_difference_as_percent_of_the_mean_size": 5.8, "mean_absolute_difference_in_changes_between_members_as_percent_of_their_mean_size": 42.9}, "optB88-vdW against rev-vdW-DF2": {"on_each_member's_sign": {"agree": 3, "disagree": 0}, "on_each_pair's_order": {"agree": 1, "disagree": 0, "too_close_to_tell": 2}, "mean_difference": -50.0, "mean_absolute_difference_as_percent_of_the_mean_size": 15.5, "mean_absolute_difference_in_changes_between_members_as_percent_of_their_mean_size": 114.3}}}, {"quantity": "the lowest temperature at which the precursor by itself goes on depositing if its carbon can also become graphite with no barrier, in K", "methods_and_checks": ["Our own mean-field simulations of thermal ALD on one face of the film, every 25 °C from 50 to 650 °C, with rate constants from plane-wave DFT: rev-vdW-DF2's structures and vibrations, and each functional's single points. Doses are 10 Pa of the precursor for 2 s and 100 Pa of each co-reactant for 10 s. optB88-vdW is close kin to rev-vdW-DF2, and RPBE has no dispersion, which can give a molecule a false barrier to landing. The model has only the film's own surface and buries free carbon only where a quantity says so, so it can miss the decomposition that ends a real window. It assumes that by-products never return, so that an uphill cycle can run, that a dose of Si or B limits itself, and that just one layer of a compound film can react in a cycle, and mixes freely. It also assumes that H and a co-reactant's own species don't crowd the precursor's, though in DFT's layers they do. Many windows rest on that, so a note gives rev-vdW-DF2's value with shared crowding where it differs. Each cycle has its own list of steps, whose choice can change a carbon-bearing precursor's growth hundreds of times, and decide whether there is any. A full layer can jam, since a step's products need their whole size in it, which can give a false lack of growth. Growth can be very sensitive to those sizes: making one residue 7% smaller cut one cycle's a hundredfold, and giving fragments that differ only in H their own sizes, in place of one, moved some onsets by over 200 K, in several functionals alike. Growth counts as the film's where it's near its composition, the precursor doesn't go on depositing with its residues, and no one foreign solid stays favoured, with over one atom a nm² of its foreign elements on the face, through all the doses (in unlimited growth, the precursor's) of the last cycle, or of most of the last ones where they swing. One usually is after some dose, so a real film may be impure. Growth doesn't count as self-limited where a longer dose of the precursor, or of a co-reactant with Al or Zn, was found to raise the deposit steeply, to several layers. All four functionals put every checked deposition from a halide, a carbonyl or RuO4 too far uphill, by about half of its enthalpy's mean size, so a lack of growth, or etching, may be false even where they agree. This model missed our pass mark against published processes (70% of each outcome right, and temperatures within 50 K, better than guessing their median and 75% in order). So did an earlier version, whose cases guided its changes. It ran at its own doses, on flat faces, and is fitted to no case, but wasn't built blind to any. Growth counted, self-limited or not, at any temperature that the paper tried, unless one foreign solid stayed favoured. The figures are rev-vdW-DF2's. Its new cases are too few for a pass. Of 6 processes that grew the metal, it grew it in 3, but all of those are just old cases with one more dose. In 6 that grew an oxide or a nitride, it grew no metal, but nothing else either. For 7 precursors, its temperatures of decomposition were a mean 219 K from the published ones (42% of the absolute temperature; +162 K with its sign), or 120 K (23%; +40 K) if their carbon can become graphite, against 85 K for guessing their median. Many of the published ones are only upper bounds, and one is disputed. On the old cases, which are no test of the changes, it grew the metal in 19 of the 24 that did (RPBE in 4, and rev-vdW-DF2 in 2 if every adsorbate crowds every other), and wrongly in 3 of the 11 that didn't. It was off by 78 K (16%; +58 K) in 18 lowest reported temperatures of growth, against 47 K for guessing, and by 267 K (50%; +255 K) in 8 of decomposition, or 126 K (24%; +37 K) with graphite, against 86 K. Temperatures outside 50 to 650 °C count as those ends, and without graphite 9 of the 15 precursors didn't decompose below 650 °C. Most of the processes that grew the metal burn the ligands of Ru, Rh or Ir, and none confirms the model's growth from a chloride, or of a silicide or an aluminide. The model also missed our pass mark on published processes for Co, Cu, Ni, Pt, W and four nitrides, with no silicide or aluminide among them. They were listed beforehand, but the model was then changed after runs on closely related cycles, and a few weren't calculated. In rev-vdW-DF2 it grew the metal in 13 of 15 that did (7 if every adsorbate crowds every other, and 4 in RPBE), though two of those were only a Cu precursor's own decomposition. The count stayed at 13 until more of nitrogen's steps were added, which made it 14, but that came after these results had been seen, so the gain is no test. It grew the metal in just 2 of 12 more that had been set aside as poorer tests. It grew a conducting nitride in 2 of 10 that did, and only from 450 °C. Of 28 that gave an oxide, another nitride or nothing, it wrongly grew the conductor in 11 (4 with that crowding), and nothing in 14. With O₂ or O₃ as the only co-reactant, all 12 processes of Co, Cu, Ni and W really gave oxides, but it gave the metal in 7. It was off by a mean 122 K (23% of the absolute temperature; +89 K with its sign) in 11 lowest reported temperatures of growth, most of all on the nitrides, against 79 K for guessing their median. In 11 temperatures of decomposition, many only bounds and none on Cu or Ni, it was off by 264 K (51%; +264 K), or 135 K (26%; +84 K) with graphite, against 66 K. Those figures count as 650 °C the 2 that didn't grow below that, and the 7 that didn't decompose (1 with graphite)."], "members": [{"member": "W((CH3)3CN)2(N(CH3)2)2", "note": "No temperature can be given in RPBE. Any metal from the precursor by itself grows at this compound face's rates, though it would soon cover the face, so such growth may be false. The precursor's carbon has no sink in the model's main runs, so any that stays shuts the face, and limits the growth by assumption. A lack of deposition by the precursor alone, or a window's upper end, is therefore no sign that it's stable. In the other limit, if its carbon can also become graphite with no barrier, which may be too easy, the precursor alone first goes on depositing at 600 °C in rev-vdW-DF2. Only bare C atoms and chains become graphite, so any other fragments can jam the face, and delay that by over 100 K. Near or below the simulated amounts of N*, DFT's layers rebuild the face or react, so their saturation is unsure, and a real face may go on reacting.", "rev-vdW-DF2": 873.0, "r²SCAN+rVV10": 873.0, "optB88-vdW": 873.0}, {"member": "W(C6H6)2", "note": "No temperature can be given in r²SCAN+rVV10, optB88-vdW and RPBE. The precursor's carbon has no sink in the model's main runs, so any that stays shuts the face, and limits the growth by assumption. A lack of deposition by the precursor alone, or a window's upper end, is therefore no sign that it's stable. In the other limit, if its carbon can also become graphite with no barrier, which may be too easy, the precursor alone first goes on depositing at 650 °C in rev-vdW-DF2. Only bare C atoms and chains become graphite, so any other fragments can jam the face, and delay that by over 100 K.", "rev-vdW-DF2": 923.0}, {"member": "W(CH3)6", "note": "No temperature can be given in RPBE. With shared crowding, 573 K. Any metal from the precursor by itself grows at this compound face's rates, though it would soon cover the face, so such growth may be false. The precursor's carbon has no sink in the model's main runs, so any that stays shuts the face, and limits the growth by assumption. A lack of deposition by the precursor alone, or a window's upper end, is therefore no sign that it's stable. In the other limit, if its carbon can also become graphite with no barrier, which may be too easy, the precursor alone first goes on depositing at 275 °C in rev-vdW-DF2. Only bare C atoms and chains become graphite, so any other fragments can jam the face, and delay that by over 100 K. Near or below the simulated amounts of CHC*, DFT's layers rebuild the face or react, so their saturation is unsure, and a real face may go on reacting.", "rev-vdW-DF2": 548.0, "r²SCAN+rVV10": 523.0, "optB88-vdW": 573.0}, {"member": "W(CO)6", "note": "No temperature can be given in RPBE. Any metal from the precursor by itself grows at this compound face's rates, though it would soon cover the face, so such growth may be false. The precursor's carbon has no sink in the model's main runs, so any that stays shuts the face, and limits the growth by assumption. A lack of deposition by the precursor alone, or a window's upper end, is therefore no sign that it's stable. In the other limit, if its carbon can also become graphite with no barrier, which may be too easy, the precursor alone first goes on depositing at 250 °C in rev-vdW-DF2. Only bare C atoms and chains become graphite, so any other fragments can jam the face, and delay that by over 100 K.", "rev-vdW-DF2": 523.0, "r²SCAN+rVV10": 573.0, "optB88-vdW": 523.0}], "agreement": {"margin": 25.0, "all methods": {"on_each_member's_sign": {"agree": 3, "disagree": 0}, "on_each_pair's_order": {"agree": 2, "disagree": 1}}, "r²SCAN+rVV10 against rev-vdW-DF2": {"on_each_member's_sign": {"agree": 3, "disagree": 0}, "on_each_pair's_order": {"agree": 2, "disagree": 0, "too_close_to_tell": 1}, "mean_difference": 8.33, "mean_absolute_difference_as_percent_of_the_mean_size": 3.9, "mean_absolute_difference_in_changes_between_members_as_percent_of_their_mean_size": 21.4}, "optB88-vdW against rev-vdW-DF2": {"on_each_member's_sign": {"agree": 3, "disagree": 0}, "on_each_pair's_order": {"agree": 2, "disagree": 0, "too_close_to_tell": 1}, "mean_difference": 8.33, "mean_absolute_difference_as_percent_of_the_mean_size": 1.3, "mean_absolute_difference_in_changes_between_members_as_percent_of_their_mean_size": 7.1}}}, {"quantity": "the width of the film's window of self-limited growth up to 400 °C, in K (25 for each temperature in it)", "methods_and_checks": ["Our own mean-field simulations of thermal ALD on one face of the film, every 25 °C from 50 to 650 °C, with rate constants from plane-wave DFT: rev-vdW-DF2's structures and vibrations, and each functional's single points. Doses are 10 Pa of the precursor for 2 s and 100 Pa of each co-reactant for 10 s. optB88-vdW is close kin to rev-vdW-DF2, and RPBE has no dispersion, which can give a molecule a false barrier to landing. The model has only the film's own surface and buries free carbon only where a quantity says so, so it can miss the decomposition that ends a real window. It assumes that by-products never return, so that an uphill cycle can run, that a dose of Si or B limits itself, and that just one layer of a compound film can react in a cycle, and mixes freely. It also assumes that H and a co-reactant's own species don't crowd the precursor's, though in DFT's layers they do. Many windows rest on that, so a note gives rev-vdW-DF2's value with shared crowding where it differs. Each cycle has its own list of steps, whose choice can change a carbon-bearing precursor's growth hundreds of times, and decide whether there is any. A full layer can jam, since a step's products need their whole size in it, which can give a false lack of growth. Growth can be very sensitive to those sizes: making one residue 7% smaller cut one cycle's a hundredfold, and giving fragments that differ only in H their own sizes, in place of one, moved some onsets by over 200 K, in several functionals alike. Growth counts as the film's where it's near its composition, the precursor doesn't go on depositing with its residues, and no one foreign solid stays favoured, with over one atom a nm² of its foreign elements on the face, through all the doses (in unlimited growth, the precursor's) of the last cycle, or of most of the last ones where they swing. One usually is after some dose, so a real film may be impure. Growth doesn't count as self-limited where a longer dose of the precursor, or of a co-reactant with Al or Zn, was found to raise the deposit steeply, to several layers. All four functionals put every checked deposition from a halide, a carbonyl or RuO4 too far uphill, by about half of its enthalpy's mean size, so a lack of growth, or etching, may be false even where they agree. This model missed our pass mark against published processes (70% of each outcome right, and temperatures within 50 K, better than guessing their median and 75% in order). So did an earlier version, whose cases guided its changes. It ran at its own doses, on flat faces, and is fitted to no case, but wasn't built blind to any. Growth counted, self-limited or not, at any temperature that the paper tried, unless one foreign solid stayed favoured. The figures are rev-vdW-DF2's. Its new cases are too few for a pass. Of 6 processes that grew the metal, it grew it in 3, but all of those are just old cases with one more dose. In 6 that grew an oxide or a nitride, it grew no metal, but nothing else either. For 7 precursors, its temperatures of decomposition were a mean 219 K from the published ones (42% of the absolute temperature; +162 K with its sign), or 120 K (23%; +40 K) if their carbon can become graphite, against 85 K for guessing their median. Many of the published ones are only upper bounds, and one is disputed. On the old cases, which are no test of the changes, it grew the metal in 19 of the 24 that did (RPBE in 4, and rev-vdW-DF2 in 2 if every adsorbate crowds every other), and wrongly in 3 of the 11 that didn't. It was off by 78 K (16%; +58 K) in 18 lowest reported temperatures of growth, against 47 K for guessing, and by 267 K (50%; +255 K) in 8 of decomposition, or 126 K (24%; +37 K) with graphite, against 86 K. Temperatures outside 50 to 650 °C count as those ends, and without graphite 9 of the 15 precursors didn't decompose below 650 °C. Most of the processes that grew the metal burn the ligands of Ru, Rh or Ir, and none confirms the model's growth from a chloride, or of a silicide or an aluminide. The model also missed our pass mark on published processes for Co, Cu, Ni, Pt, W and four nitrides, with no silicide or aluminide among them. They were listed beforehand, but the model was then changed after runs on closely related cycles, and a few weren't calculated. In rev-vdW-DF2 it grew the metal in 13 of 15 that did (7 if every adsorbate crowds every other, and 4 in RPBE), though two of those were only a Cu precursor's own decomposition. The count stayed at 13 until more of nitrogen's steps were added, which made it 14, but that came after these results had been seen, so the gain is no test. It grew the metal in just 2 of 12 more that had been set aside as poorer tests. It grew a conducting nitride in 2 of 10 that did, and only from 450 °C. Of 28 that gave an oxide, another nitride or nothing, it wrongly grew the conductor in 11 (4 with that crowding), and nothing in 14. With O₂ or O₃ as the only co-reactant, all 12 processes of Co, Cu, Ni and W really gave oxides, but it gave the metal in 7. It was off by a mean 122 K (23% of the absolute temperature; +89 K with its sign) in 11 lowest reported temperatures of growth, most of all on the nitrides, against 79 K for guessing their median. In 11 temperatures of decomposition, many only bounds and none on Cu or Ni, it was off by 264 K (51%; +264 K), or 135 K (26%; +84 K) with graphite, against 66 K. Those figures count as 650 °C the 2 that didn't grow below that, and the 7 that didn't decompose (1 with graphite)."], "members": [{"member": "W((CH3)3CN)2(N(CH3)2)2", "note": "Any metal from the precursor by itself grows at this compound face's rates, though it would soon cover the face, so such growth may be false. The precursor's carbon has no sink in the model's main runs, so any that stays shuts the face, and limits the growth by assumption. A lack of deposition by the precursor alone, or a window's upper end, is therefore no sign that it's stable. In the other limit, if its carbon can also become graphite with no barrier, which may be too easy, the precursor alone first goes on depositing at 600 °C in rev-vdW-DF2. Only bare C atoms and chains become graphite, so any other fragments can jam the face, and delay that by over 100 K. Near or below the simulated amounts of N* and Si*, DFT's layers rebuild the face or react, so their saturation is unsure, and a real face may go on reacting.", "rev-vdW-DF2": 0.0, "r²SCAN+rVV10": 0.0, "optB88-vdW": 0.0, "RPBE": 0.0}, {"member": "W(C6H6)2", "note": "The precursor's carbon has no sink in the model's main runs, so any that stays shuts the face, and limits the growth by assumption. A lack of deposition by the precursor alone, or a window's upper end, is therefore no sign that it's stable. In the other limit, if its carbon can also become graphite with no barrier, which may be too easy, the precursor alone first goes on depositing at 650 °C in rev-vdW-DF2. Only bare C atoms and chains become graphite, so any other fragments can jam the face, and delay that by over 100 K. Near or below the simulated amounts of Si*, DFT's layers rebuild the face or react, so their saturation is unsure, and a real face may go on reacting.", "rev-vdW-DF2": 0.0, "r²SCAN+rVV10": 0.0, "optB88-vdW": 0.0, "RPBE": 0.0}, {"member": "W(CH3)6", "note": "Any metal from the precursor by itself grows at this compound face's rates, though it would soon cover the face, so such growth may be false. The precursor's carbon has no sink in the model's main runs, so any that stays shuts the face, and limits the growth by assumption. A lack of deposition by the precursor alone, or a window's upper end, is therefore no sign that it's stable. In the other limit, if its carbon can also become graphite with no barrier, which may be too easy, the precursor alone first goes on depositing at 275 °C in rev-vdW-DF2. Only bare C atoms and chains become graphite, so any other fragments can jam the face, and delay that by over 100 K. Near or below the simulated amounts of CHC* and Si*, DFT's layers rebuild the face or react, so their saturation is unsure, and a real face may go on reacting.", "rev-vdW-DF2": 0.0, "r²SCAN+rVV10": 0.0, "optB88-vdW": 0.0, "RPBE": 0.0}, {"member": "W(CO)6", "note": "Any metal from the precursor by itself grows at this compound face's rates, though it would soon cover the face, so such growth may be false. The precursor's carbon has no sink in the model's main runs, so any that stays shuts the face, and limits the growth by assumption. A lack of deposition by the precursor alone, or a window's upper end, is therefore no sign that it's stable. In the other limit, if its carbon can also become graphite with no barrier, which may be too easy, the precursor alone first goes on depositing at 250 °C in rev-vdW-DF2. Only bare C atoms and chains become graphite, so any other fragments can jam the face, and delay that by over 100 K. Near or below the simulated amounts of Si*, DFT's layers rebuild the face or react, so their saturation is unsure, and a real face may go on reacting.", "rev-vdW-DF2": 0.0, "r²SCAN+rVV10": 0.0, "optB88-vdW": 0.0, "RPBE": 0.0}, {"member": "WBr5", "note": "With shared crowding, 0 K. Any metal from the precursor by itself grows at this compound face's rates, though it would soon cover the face, so such growth may be false. WBr4 (which is assumed to be as volatile as WCl4) leaves as fast as its vapour pressure in the model allows at 150 °C in rev-vdW-DF2; 200 to 225 °C in optB88-vdW. That rate is an upper bound, and the pressure can be several powers of ten off, so any etching, onset or end of growth there is unsure. At 225 °C in rev-vdW-DF2 the face grows under a layer of WBr3*, whose volatility is assumed and whose size is rough, so that growth may be false. Whether the film grows up to 400 °C in rev-vdW-DF2 is reversed if a metal atom can join or leave the film with one halogen, as at a kink. In rev-vdW-DF2 at 275 to 400 °C a dose converts or removes nearly all of the main solid in the one layer within reach, so with a deeper reach it might go on. Near or below the simulated amounts of Br* and Si*, DFT's layers rebuild the face or react, so their saturation is unsure, and a real face may go on reacting.", "rev-vdW-DF2": 200.0, "optB88-vdW": 150.0, "RPBE": 0.0}, {"member": "WCl5", "note": "With shared crowding, 0 K. At 350 °C rev-vdW-DF2 favours solid WCl3 after WCl5, by 0.12 eV an atom. The model keeps such atoms on top, for another dose to remove, so a real film may be less pure, or that solid. That rate is an upper bound, and the pressure can be several powers of ten off, so any etching, onset or end of growth there is unsure. Up to 400 °C the film is etched as WCl4 in only some functionals (350 to 400 °C in RPBE), so that may be their error. In rev-vdW-DF2 at 250 to 400 °C a dose converts or removes nearly all of the main solid in the one layer within reach, so with a deeper reach it might go on. Near or below the simulated amounts of Cl* and Si*, DFT's layers rebuild the face or react, so their saturation is unsure, and a real face may go on reacting.", "rev-vdW-DF2": 150.0, "r²SCAN+rVV10": 25.0, "RPBE": 0.0}, {"member": "WCl6", "note": "With shared crowding, 0 K. At 350 °C rev-vdW-DF2 favours solid WCl3 after WCl6, by 0.12 eV an atom. The model keeps such atoms on top, for another dose to remove, so a real film may be less pure, or that solid. Up to 400 °C the film is etched as WCl5 in only some functionals (325 °C in RPBE), so that may be their error. Up to 400 °C the film is etched as WCl4 in only some functionals (350 to 400 °C in RPBE), so that may be their error. Whether the film grows up to 400 °C in rev-vdW-DF2 is reversed if a metal atom can join or leave the film with one halogen, as at a kink. In rev-vdW-DF2 at 250 to 400 °C a dose converts or removes nearly all of the main solid in the one layer within reach, so with a deeper reach it might go on. Near or below the simulated amounts of Cl* and Si*, DFT's layers rebuild the face or react, so their saturation is unsure, and a real face may go on reacting.", "r²SCAN+rVV10": 0.0, "optB88-vdW": 150.0, "RPBE": 0.0}, {"member": "WF6", "note": "With shared crowding, 25 K. In rev-vdW-DF2 at 325 to 400 °C a dose converts or removes nearly all of the main solid in the one layer within reach, so with a deeper reach it might go on. Near or below the simulated amounts of F* and Si*, DFT's layers rebuild the face or react, so their saturation is unsure, and a real face may go on reacting.", "rev-vdW-DF2": 150.0, "RPBE": 0.0}, {"member": "WO2Cl2", "note": "SiO leaves as fast as its vapour pressure in the model allows at 550 to 650 °C in rev-vdW-DF2; 550 to 650 °C in optB88-vdW; 425 °C in RPBE. That rate is an upper bound, and the pressure can be several powers of ten off, so any etching, onset or end of growth there is unsure. In rev-vdW-DF2 WO2Cl2's dose is over 10,000 times its vapour pressure at 50 °C, so it would probably just condense there. The model doesn't let it, so any growth there may be false. Near or below the simulated amounts of O*, DFT's layers rebuild the face or react, so their saturation is unsure, and a real face may go on reacting.", "rev-vdW-DF2": 0.0, "r²SCAN+rVV10": 0.0, "optB88-vdW": 0.0, "RPBE": 0.0}, {"member": "WOCl4", "note": "SiO or WOCl3 leaves as fast as its vapour pressure in the model allows at 550 to 625 °C in rev-vdW-DF2; 150 and 550 to 650 °C in optB88-vdW. That rate is an upper bound, and the pressure can be several powers of ten off, so any etching, onset or end of growth there is unsure. Near or below the simulated amounts of O* and Si*, DFT's layers rebuild the face or react, so their saturation is unsure, and a real face may go on reacting.", "rev-vdW-DF2": 0.0, "r²SCAN+rVV10": 0.0, "optB88-vdW": 0.0, "RPBE": 0.0}, {"member": "WOF4", "note": "SiO leaves as fast as its vapour pressure in the model allows at 550 to 600 °C in rev-vdW-DF2; 550 to 650 °C in optB88-vdW. That rate is an upper bound, and the pressure can be several powers of ten off, so any etching, onset or end of growth there is unsure. Near or below the simulated amounts of F* and O*, DFT's layers rebuild the face or react, so their saturation is unsure, and a real face may go on reacting.", "rev-vdW-DF2": 0.0, "r²SCAN+rVV10": 0.0, "optB88-vdW": 0.0, "RPBE": 0.0}]}]}